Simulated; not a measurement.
{"formula": "MnFe3Co8Ga4", "space_group": "R-3m", "property": "plasma frequency and Fermi velocity", "method": {"name": "r²SCAN", "program": "The DFT code and BoltzTraP2 26.3.1", "known_error": "In our tests on 28 metals, its plasma frequencies missed the measured ones by 13% in the median and were mostly too high, most of all in the magnets Fe and FeSn, at 1.7 and 2.6 times the measured."}, "notes": ["BoltzTraP2 interpolated the bands from 6860 irreducible k-points. The sums over the Fermi surface are at 300 K, without spin–orbit coupling. The plasma frequency is Drude's, unscreened. All electrons are taken to have one mean free path λ, which isn't calculated. Correlations that make electrons heavier are left out.", "These are the figures of the magnetic order that is given, and can change much with that order.", "The remaining notes are on the crystal's structure and ground state.", "r²SCAN can give a metal moments that are too large, or that the real one lacks, and can choose the wrong order."], "structure": {"cell": {"a": 4.011, "c": 39.306}, "sites": [["Mn", "3a", 0, 0, 0], ["Fe", "3b", 0, 0, 0.5], ["Fe", "6c", 0, 0, 0.25], ["Co", "6c", 0, 0, 0.0632], ["Co", "6c", 0, 0, 0.1874], ["Co", "6c", 0, 0, 0.3117], ["Co", "6c", 0, 0, 0.4375], ["Ga", "6c", 0, 0, 0.1251], ["Ga", "6c", 0, 0, 0.3744]], "relaxed_in": "r²SCAN", "starting_structure": "a guess, made by putting other elements into another crystal's structure, and relaxing or resizing it with learned potentials"}, "values": {"plasma_frequency_eV": 4.44, "rms_fermi_velocity_1e5_m_per_s": 4.59, "resistivity_times_mean_free_path_1e-16_ohm_m2": 13.8, "lowest_plasma_frequency_eV": 3.59, "highest_plasma_frequency_eV": 4.81, "resistivity_times_mean_free_path_along_best_axis_1e-16_ohm_m2": 12.0, "resistivity_times_mean_free_path_along_worst_axis_1e-16_ohm_m2": 20.2, "spin_polarisation_of_current_percent": 83}, "ground_state": {"method": "r²SCAN", "program": "dft", "energy_above_hull_meV_per_atom": 0, "magnetic_order": "ferromagnetic"}, "notes_on_the_results": {"notes": ["The plasma frequency is 4.81 eV in the ab plane and 3.59 along c, with a root mean square of 4.44.", "The resistivity times λ is 12.0 × 10⁻¹⁶ Ω m² in the ab plane and 20.2 along c, with a harmonic mean of 13.8.", "The mean plasma frequency is 4.25 eV for the majority spin and 1.30 eV for the minority spin, which add in squares. In these sums the two spins have 0.20 and 0.21 states per eV and atom, with root-mean-square velocities of 6.28 and 1.87 × 10⁵ m/s. With one relaxation time, the current's spin polarisation is 83%, in favour of the majority spin."]}, "run_times": {"this_property": ["r²SCAN single point with band energies, 49 runs (16 atoms, 1,352 k-points, spin-polarised): from 45 s (bands at 275 k-points) to 97 s (bands at 299 k-points) on 16 vCPUs (AMD EPYC), summing to 60 min.", "BoltzTraP2, band interpolation and Boltzmann transport, 5 runs (16 atoms, 19 bands): from 19 s (49 irreducible k-points) to 61 s (2,475 irreducible k-points) on 4 vCPUs (AMD EPYC), summing to 2.5 min.", "BoltzTraP2, band interpolation and Boltzmann transport (16 atoms, 19 bands, 6,860 irreducible k-points): 3.5 min on 32 vCPUs (AMD EPYC).", "Together these used 18 vCPU-hours."]}}